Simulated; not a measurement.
{"formula": "SrHf4(AsO4)6", "space_group": "R-3", "property": "Bader charges", "method": {"name": "r²SCAN, with Bader's analysis of the density", "program": "our DFT code", "known_error": "In our tests on over 100 crystals, our DFT code's and VASP's mean charges of an element differed by 0.01 e in the median, and by about 0.3 e at most, in perchlorates, where our DFT code's match a calculation with all the electrons."}, "notes": ["A Bader charge is not an oxidation state: in a salt it's usually smaller, and in an alloy it also counts how the atoms share the space.", "Our own script averages the atoms' charges, and gives any maximum of the density on a bond between two like atoms of a non-metal or metalloid to those atoms.", "The values leave out spin–orbit coupling.", "The remaining notes are on the crystal's structure and ground state.", "The gap in r²SCAN is typically 20 to 30% too narrow, by our tests."], "values": {"mean_charges_e": {"Sr": 1.73, "Hf": 2.83, "As": 2.93, "O": -1.28}, "mean_basin_volumes_Å3": {"Sr": 19.4, "Hf": 10.0, "As": 7.6, "O": 17.2}}, "structure": {"cell": {"a": 8.931, "c": 23.975}, "sites": [["Sr", "3a", 0, 0, 0], ["Hf", "6c", 0, 0, 0.1466], ["Hf", "6c", 0, 0, 0.3553], ["As", "18f", 0.0058, 0.2863, 0.748], ["O", "18f", 0.0044, 0.8119, 0.1914], ["O", "18f", 0.0148, 0.182, 0.0866], ["O", "18f", 0.0746, 0.2184, 0.4012], ["O", "18f", 0.0819, 0.2162, 0.6963]], "relaxed_in": "r²SCAN", "starting_structure": "a guess, made by putting other elements into another crystal's structure, and relaxing or resizing it with learned potentials"}, "ground_state": {"method": "r²SCAN", "program": "our DFT code", "energy_above_hull_meV_per_atom": 0, "magnetic_order": "none"}, "notes_on_the_results": {"notes": ["The basins leave out 6% of the cell, where the density is under 0.001 electrons per bohr³."]}, "run_times": {"this_property": ["Our DFT code, r²SCAN single point with Bader charges (35 atoms, 98 k-points): 23 s on 16 vCPUs (AMD EPYC)."]}}